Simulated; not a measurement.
{"material": "R-3m PdCoO₂(01-12) on I-42d MgGeP₂(101)", "family": "metals on semiconductors and insulators", "design": {"substrate": "MgGeP2", "film": "PdCoO2", "fit": 1}, "method": "One abrupt interface between two stoichiometric slabs in vacuum, at 0 K, with the film strained to the substrate. Each crystal was relaxed beforehand in r²SCAN+rVV10 in VASP. The learned potential PET-MAD ranked its faces and endings, and with D3 chose the arrangement, and but for a ferromagnet set the film's thinning and inner displacements and each slab's far face, which DFT holds as they are. r²SCAN+rVV10 in our DFT code (PAW, 480 eV, dipole correction) relaxed up to 6 Å on each side of the interface, and the same atoms of each slab alone, for up to three pairs of endings. The values are those of the pair with the highest work of separation less what its two cuts cost in the potential. Band edges are those of the unstrained bulk crystals in HSE06, plus any spin–orbit shift from r²SCAN in VASP, lined up by the atoms' potentials in each slab's middle, and followed to the interface along any field there.", "check_against_measurements": {"summary": "The barriers were compared with published measurements on 249 pairs, whatever face was measured and with a pair's two barriers related by its measured gap, and were 0.45 eV off for electrons and 0.53 for holes (root mean square), with the largest misses on wide gaps. Their differences between two substrates under one metal beat predicting none, though for electrons only narrowly without the gaps of over 5 eV, but those between two metals on one substrate didn't: they were 0.44 eV off against 0.38, though 70% of those measured at 0.2 eV or more had the right sign. The works were compared with those of 62 pairs, mostly from liquid drops on ceramics or glass and then raised by 28% (the median by which the solid metals' calculated surface energies exceed their liquids' measured surface tensions), and were 0.76 J/m² too high on average, most of all on nitrides, SiC and diamond, and their differences were worse than predicting none (1.04 against 0.54 J/m²). The dipole is unchecked. Where two metals' barriers were calculated to differ by 0.65 eV or more, the measured difference was typically a third of that, so a ranking of metals is the calculation's, and may not hold in real contacts. The 25 electron barriers that were calculated at 0.6 eV or less, with 1.5 eV or more for holes, were 0.5 eV too low on average. About a fifth of the library was added after this comparison: most of its magnets, ordered alloys and semimetals, every crystal of over 24 atoms, and those with Pr, Nd or a noble gas. Eleven electron barriers with those metals, seven of them Cr's, were then 0.77 eV off, or 0.43 without Cr on BN, which was 2.2 eV too low. Three more were stopped unfinished.", "properties": {"electron barrier": {"bar": "missed, with an error in a change of substrate of 0.63 eV, against a bar of 0.40 and 1.31 for predicting no change", "least_change_taken_as_resolved": "0.65 eV"}, "hole barrier": {"bar": "missed, with an error in a change of substrate of 0.80 eV, against a bar of 0.40 and 1.71 for predicting no change", "least_change_taken_as_resolved": "0.8 eV"}}, "failed": {"a barrier's change between two metals on one substrate": "an error of 0.44 eV, against a bar of 0.40 and 0.38 for predicting no change", "work of separation": "an error in a change of 1.04 J/m², against a bar of 0.45 and 0.54 for predicting no change"}}, "warnings": ["MgGeP₂'s bare levels, and so the dipole, are those of its partly filled plane, and may be far from a real surface's.", "Nothing tests whether the two crystals would react, or whether this interface could be grown. Other faces, endings or oxygen contents can give very different values."], "caution": "Some of these results are doubtful; see the notes after them.", "substrate": {"formula": "MgGeP2", "space_group": "I-42d", "lattice_lengths_A": [5.746, 5.746, 10.588], "face": "(101)", "cells_in_the_ending": 2, "outer_planes_before_relaxing": "P, Mg₂ at 0.6 Å, P₂ at 1.4 Å, Ge₂ at 1.9 Å", "hse06_gap_eV": 2.09, "spin_orbit_coupling_included": true, "bare_ionisation_energy_eV": 5.21, "bare_electron_affinity_eV": 3.12}, "film": {"formula": "PdCoO2", "space_group": "R-3m", "lattice_lengths_A": [2.817, 2.817, 17.74], "face": "(01-12)", "cells_in_the_ending": 1, "outer_planes_before_relaxing": "O, PdCo at 0.5 Å, O at 1.1 Å, O at 2.4 Å", "bare_work_function_eV": 5.03}, "fit": "4 cells of PdCoO₂(01-12) on 2 of MgGeP₂(101), with [2-201] along [1-1-1], in 69.2 Å² and 144 atoms; the film is strained by +2.0% and −1.8% in the plane and +0.1% along its normal", "values": {"electron_barrier_eV": 1.37, "hole_barrier_eV": 0.72, "work_of_separation_J_per_m2": 1.83, "shortest_distance_across_A": 2.0, "interface_dipole_eV": 0.54}, "standard_errors": {}, "definitions": {"electron_barrier_eV": "The substrate's conduction edge less the Fermi level.", "hole_barrier_eV": "The Fermi level less the substrate's valence edge.", "work_of_separation_J_per_m2": "The energy to part the interface into two relaxed slabs, with the film still strained.", "shortest_distance_across_A": "The shortest distance between an atom of the substrate and one of the film.", "interface_dipole_eV": "How far joining raises the film's levels against the substrate's, from where a common vacuum level puts them."}, "search": ["the learned potential PET-MAD, with D3's dispersion, relaxed 32 placings, and has a work of separation of 1.81 J/m² for this one", "MgGeP₂(101) is made neutral by a partly filled outer plane, and ends, before relaxing and in 2 cells of its face, in P, Mg₂ at 0.6 Å, P₂ at 1.4 Å, Ge₂ at 1.9 Å", "PdCoO₂ ends, before relaxing and in one cell of its face, in O, PdCo at 0.5 Å, O at 1.1 Å, O at 2.4 Å"], "other_endings": [], "bonding": "shortest distance across 2.00 Å (O–Mg, the film's atom first); contacts within 1.17 times their covalent radii and 0.7 Å of both atoms' shortest: O–Mg 5.8 per nm² at 2.00–2.04 Å, Co–P 1.4 per nm² at 2.27 Å, Pd–P 5.8 per nm² at 2.33–2.81 Å, Co–Ge 2.9 per nm² at 2.49–2.54 Å, Co–Mg 2.9 per nm² at 2.64–2.71 Å, Pd–Mg 1.4 per nm² at 2.69 Å", "structure": {"cell_A": [[2.873, 6.023, 0.0], [-8.619, 6.023, 0.0], [0.0, 0.0, 44.8]], "symbols": "P Mg Mg P P Ge Ge P P Ge Ge P P Mg Mg P P Mg Mg P P Ge Ge P P Ge Ge P P Mg Mg P P Mg Mg P P Ge Ge P P Ge Ge P P Mg Mg P P Mg Mg P P Ge Ge P P Ge Ge P P Mg Mg P O Co Pd O O Co Pd O O Co Pd O O Co Pd O O Co Pd O O Co Pd O O Co Pd O O Co Pd O O Co Pd O O Co Pd O O Co Pd O O Co Pd O O Co Pd O O Co Pd O O Co Pd O O Co Pd O O Co Pd O O Co Pd O O Co Pd O O Co Pd O", "substrate_atoms": 64, "positions_from_the_learned_potential_A": [[-2.07, 8.14, 6.94], [-5.14, 4.64, 7.66], [0.6, 4.22, 8.11], [-3.88, 7.11, 7.9], [1.48, 6.62, 7.97], [-5.67, 8.78, 8.26], [-0.26, 8.1, 8.59], [-1.82, 4.09, 9.02], [-4.32, 10.55, 9.13], [-2.87, 6.07, 9.85], [0.09, 0.32, 9.78], [-7.05, 8.14, 10.2], [-1.48, 7.76, 10.48], [-2.92, 9.78, 11.09], [-0.05, 3.87, 11.11], [-4.18, 5.6, 11.72], [1.68, 5.72, 11.68], [-5.75, 7.52, 12.37], [0.0, 7.52, 12.37], [-4.31, 9.45, 13.15], [-1.44, 3.43, 13.15], [-5.75, 11.22, 13.63], [-2.87, 5.2, 13.63], [-1.61, 7.04, 14.26], [-7.36, 7.04, 14.26], [-2.87, 8.89, 14.9], [0.0, 2.87, 14.9], [1.44, 4.63, 15.37], [-4.31, 4.63, 15.37], [-5.75, 6.57, 16.16], [0.0, 6.57, 16.16], [-4.14, 8.41, 16.79], [-1.26, 2.39, 16.79], [-5.75, 10.26, 17.42], [-2.87, 4.24, 17.42], [-7.18, 6.17, 18.2], [-1.44, 6.17, 18.2], [0.0, 1.91, 18.68], [-2.87, 7.94, 18.68], [-4.48, 3.76, 19.31], [1.26, 3.76, 19.31], [-5.75, 5.61, 19.95], [0.0, 5.61, 19.95], [-1.44, 1.35, 20.42], [-4.31, 7.37, 20.42], [-5.8, 9.25, 21.29], [-2.89, 3.26, 21.28], [-7.08, 5.14, 21.76], [-1.29, 5.11, 21.86], [0.03, 1.04, 22.45], [-2.78, 7.08, 22.43], [-7.19, 8.94, 23.42], [-1.37, 8.97, 23.43], [-0.04, 4.71, 23.8], [-5.7, 4.74, 23.55], [-4.56, 6.66, 24.15], [1.12, 6.68, 24.16], [-5.82, 8.31, 25.26], [-2.88, 2.37, 25.34], [-1.18, 3.95, 25.75], [-4.42, 10.24, 25.24], [2.62, 6.09, 26.0], [-3.05, 5.96, 26.0], [-2.75, 9.61, 26.45], [-1.64, 5.27, 37.86], [-3.08, 4.26, 37.3], [-1.64, 7.13, 37.26], [-1.64, 3.07, 36.84], [-3.08, 4.65, 35.51], [-1.64, 3.55, 34.99], [-3.08, 6.56, 34.96], [-3.08, 2.44, 34.44], [-1.64, 4.06, 33.16], [-3.08, 2.95, 32.63], [-1.64, 5.96, 32.63], [-1.64, 1.84, 32.08], [-3.07, 3.46, 30.82], [-1.65, 2.36, 30.27], [-3.06, 5.38, 30.29], [-3.08, 7.27, 29.73], [-1.67, 2.9, 28.46], [-3.07, 7.91, 27.89], [-1.61, 4.84, 27.95], [-1.69, 6.75, 27.25], [1.23, 5.27, 37.86], [-0.21, 4.26, 37.3], [1.23, 7.13, 37.26], [1.23, 3.07, 36.84], [-0.21, 4.65, 35.51], [1.23, 3.55, 34.99], [-0.21, 6.56, 34.96], [-0.21, 2.44, 34.44], [1.23, 4.06, 33.16], [-0.21, 2.95, 32.63], [1.23, 5.96, 32.63], [-7.39, 7.87, 32.07], [-0.21, 3.47, 30.81], [-7.37, 8.39, 30.25], [-0.22, 5.39, 30.3], [-0.21, 7.27, 29.7], [1.26, 2.9, 28.43], [-0.2, 7.8, 27.79], [1.24, 4.82, 28.0], [1.29, 6.72, 27.35], [-7.39, 5.27, 37.86], [-5.95, 10.28, 37.3], [-7.39, 7.13, 37.26], [-4.52, 9.09, 36.84], [-5.95, 10.67, 35.51], [-4.52, 9.57, 34.99], [-0.21, 0.54, 34.96], [-5.95, 8.47, 34.44], [-4.52, 10.08, 33.16], [-5.95, 8.97, 32.63], [-7.39, 5.96, 32.63], [-4.52, 7.87, 32.08], [-5.95, 9.49, 30.81], [-4.53, 8.37, 30.26], [-5.93, 11.4, 30.27], [-0.19, 1.27, 29.72], [-4.57, 8.9, 28.46], [-0.22, 1.84, 27.95], [-4.53, 10.82, 27.91], [-7.47, 6.75, 27.25], [-4.52, 5.27, 37.86], [-5.95, 4.26, 37.3], [-4.52, 7.13, 37.26], [-1.64, 9.09, 36.84], [-5.95, 4.65, 35.51], [-4.52, 3.55, 34.99], [-5.95, 6.56, 34.96], [-3.08, 8.47, 34.44], [-4.52, 4.06, 33.16], [-3.08, 8.97, 32.63], [-4.52, 5.96, 32.63], [-1.64, 7.87, 32.09], [-3.08, 9.49, 30.81], [-1.63, 8.37, 30.28], [-5.97, 5.39, 30.29], [-5.96, 7.28, 29.67], [-1.58, 8.91, 28.5], [-5.97, 7.8, 27.75], [-4.47, 4.85, 28.03], [-4.44, 6.74, 27.3]], "relaxed_positions_A": [[-2.07, 8.14, 6.94], [-5.14, 4.64, 7.66], [0.6, 4.22, 8.11], [-3.88, 7.11, 7.9], [1.48, 6.62, 7.97], [-5.67, 8.78, 8.26], [-0.26, 8.1, 8.59], [-1.82, 4.09, 9.02], [-4.32, 10.55, 9.13], [-2.87, 6.07, 9.85], [0.09, 0.32, 9.78], [-7.05, 8.14, 10.2], [-1.48, 7.76, 10.48], [-2.92, 9.78, 11.09], [-0.05, 3.87, 11.11], [-4.18, 5.6, 11.72], [1.68, 5.72, 11.68], [-5.75, 7.52, 12.37], [0.0, 7.52, 12.37], [-4.31, 9.45, 13.15], [-1.44, 3.43, 13.15], [-5.75, 11.22, 13.63], [-2.87, 5.2, 13.63], [-1.61, 7.04, 14.26], [-7.36, 7.04, 14.26], [-2.87, 8.89, 14.9], [0.0, 2.87, 14.9], [1.44, 4.63, 15.37], [-4.31, 4.63, 15.37], [-5.75, 6.57, 16.16], [0.0, 6.57, 16.16], [-4.14, 8.41, 16.79], [-1.26, 2.39, 16.79], [-5.75, 10.26, 17.42], [-2.87, 4.24, 17.42], [-7.18, 6.17, 18.2], [-1.44, 6.17, 18.2], [0.0, 1.91, 18.68], [-2.87, 7.94, 18.68], [-4.48, 3.76, 19.31], [1.26, 3.76, 19.31], [-5.75, 5.61, 19.95], [0.0, 5.61, 19.95], [-1.44, 1.35, 20.42], [-4.31, 7.37, 20.42], [-5.8, 9.25, 21.27], [-2.89, 3.25, 21.26], [-7.08, 5.14, 21.76], [-1.29, 5.1, 21.86], [0.03, 1.05, 22.44], [-2.77, 7.08, 22.42], [-7.18, 8.94, 23.42], [-1.35, 8.97, 23.43], [-0.01, 4.7, 23.81], [-5.7, 4.73, 23.55], [-4.56, 6.64, 24.14], [1.11, 6.69, 24.15], [-5.82, 8.31, 25.27], [-2.9, 2.38, 25.36], [-1.14, 3.92, 25.77], [-4.43, 10.25, 25.22], [2.64, 6.11, 25.97], [-3.06, 5.98, 26.01], [-2.77, 9.64, 26.45], [-1.64, 5.27, 37.87], [-3.08, 4.26, 37.31], [-1.64, 7.13, 37.27], [-1.64, 3.07, 36.84], [-3.08, 4.65, 35.51], [-1.64, 3.55, 34.99], [-3.08, 6.56, 34.97], [-3.08, 2.44, 34.45], [-1.64, 4.05, 33.17], [-3.08, 2.95, 32.63], [-1.64, 5.96, 32.63], [-1.64, 1.84, 32.09], [-3.07, 3.46, 30.83], [-1.65, 2.35, 30.27], [-3.06, 5.38, 30.3], [-3.08, 7.26, 29.74], [-1.67, 2.9, 28.48], [-3.07, 7.91, 27.9], [-1.61, 4.84, 27.97], [-1.69, 6.75, 27.26], [1.23, 5.27, 37.87], [-0.21, 4.26, 37.31], [1.23, 7.13, 37.27], [1.23, 3.07, 36.84], [-0.21, 4.65, 35.51], [1.23, 3.55, 34.99], [-0.21, 6.56, 34.97], [-0.21, 2.44, 34.45], [1.23, 4.05, 33.17], [-0.2, 2.95, 32.63], [1.23, 5.96, 32.63], [-7.39, 7.87, 32.08], [-0.21, 3.47, 30.82], [-7.37, 8.39, 30.25], [-0.22, 5.39, 30.32], [-0.2, 7.27, 29.73], [1.25, 2.9, 28.44], [-0.21, 7.81, 27.78], [1.25, 4.83, 28.01], [1.29, 6.73, 27.35], [-7.39, 5.27, 37.87], [-5.95, 10.28, 37.31], [-7.39, 7.13, 37.27], [-4.52, 9.09, 36.84], [-5.95, 10.67, 35.51], [-4.51, 9.57, 34.99], [-0.21, 0.54, 34.97], [-5.95, 8.47, 34.45], [-4.52, 10.08, 33.17], [-5.95, 8.97, 32.63], [-7.39, 5.96, 32.63], [-4.52, 7.86, 32.09], [-5.95, 9.49, 30.82], [-4.53, 8.37, 30.27], [-5.94, 11.4, 30.27], [-0.2, 1.27, 29.71], [-4.56, 8.9, 28.48], [-0.22, 1.85, 27.94], [-4.54, 10.83, 27.96], [-7.47, 6.75, 27.27], [-4.51, 5.27, 37.87], [-5.95, 4.26, 37.31], [-4.52, 7.13, 37.27], [-1.64, 9.09, 36.84], [-5.95, 4.65, 35.51], [-4.51, 3.55, 34.99], [-5.95, 6.56, 34.97], [-3.08, 8.47, 34.45], [-4.52, 4.05, 33.17], [-3.08, 8.97, 32.63], [-4.51, 5.96, 32.63], [-1.64, 7.86, 32.1], [-3.08, 9.48, 30.82], [-1.63, 8.36, 30.29], [-5.96, 5.39, 30.32], [-5.96, 7.27, 29.7], [-1.59, 8.91, 28.52], [-5.96, 7.81, 27.75], [-4.49, 4.84, 28.06], [-4.45, 6.73, 27.31]], "largest_force_eV_per_A": 0.024}, "notes_on_the_results": {"known_limit": "The crystals have begun to react or mix, which the values include, where atoms have lost at least half of their shortest bonds to their own crystal and are bonded to the other: 1 P of MgGeP₂ (from Ge to Co). Against measurements of liquid metals on crystals with a gap, this method's works of separation did worse than predicting no change. They are those of ideal, clean faces, and can be many times the measured ones, above all on diamond, SiC and nitrides. Our DFT code often warns that a k-mesh, which is shifted off Γ, lacks the crystal's symmetry. For 107 bulk crystals with that warning, the HSE06 gaps were within 0.1 eV of VASP's. Its effect on the slabs is untested. ", "warnings": ["The interface has rearranged, moving an atom of P in MgGeP₂ by 2.4 Å. The work includes that, and another search could end elsewhere."]}, "run_times": ["structure search with the learned potential PET-MAD and D3 (144 atoms): 249 s on 16 vCPUs (Intel Xeon).", "r²SCAN+rVV10 potentials and edges of a bulk crystal in our DFT code (8 atoms): 5 s on 16 vCPUs (AMD EPYC).", "HSE06 band edges of a bulk crystal in our DFT code (8 atoms): 10 s on 16 vCPUs (AMD EPYC).", "r²SCAN+rVV10 relaxation of a slab in our DFT code, 3 runs (64 to 144 atoms): 64 to 331 s each on 16 vCPUs (AMD EPYC).", "r²SCAN+rVV10 single point of a slab in our DFT code, 3 runs (64 to 144 atoms): 103 to 639 s each on 16 vCPUs (AMD EPYC, Intel Xeon)."]}